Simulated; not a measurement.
{"property": "binding of a point defect to a dislocation", "host": "Rh", "host_structure": "fcc", "dislocation": "1/2⟨110⟩ edge dislocation", "burgers_vector": "1/2⟨110⟩, 2.67 Å long", "line": "⟨112⟩", "glide_plane": "{111}", "defect": "In in place of Rh", "series": ["Substitutes for Rh, and its vacancy, at the 1/2⟨110⟩ edge dislocation in Rh, by defect", "In in place of Rh at the dislocations of Rh, by dislocation", "Substitutional In at the 1/2⟨110⟩ edge dislocation in fcc elements, by host"], "definition": "The defect's energy in the perfect crystal less that at its best place found at the core, each over the same cell without it, so that a positive value means attraction. The defect is defined by the atoms added and removed, and may take any shape.", "cell": "A periodic cell of 744 atoms, 9.3 Å long along the line, has two straight dislocations of opposite sign. Each lies 24 Å from the nearest other, and the cell was strained to cancel its mean normal stresses across the line, which leaves shear stresses of up to 1.4 GPa. Like dislocations repeat every 42 Å on a glide plane, which makes a split or spread core narrower than a lone one. One dislocation takes the defect.", "method": "Plane-wave PAW DFT in our DFT code, at 0 K, with no vibrations or spin–orbit coupling. Every run has a cutoff of 330 eV (the middle of its fade, and below the program's default for many elements), with our DFT code's larger frozen core for Rh, and Gaussian smearing of 0.25 eV. PBEsol relaxed the structures, at its own lattice. The values in r²SCAN and RPBE are single points on those, scaled to each one's own volume. Each supercell's energy follows our DFT code's search for lower electronic states, magnetic ones included. The reference is a perfect supercell of 288 atoms with the same length along the line. Forces are under 0.02 eV/Å, with the atoms over 11 Å across the line from the defect held, on a 1×1×2 k-mesh that is shifted by a quarter step. Half-shifted meshes of 2×3×7 and 3×3×7 in the two cells, run from the same moments with no new search, change PBEsol's binding by +0.04 eV, which is added to each method's value. They also decide between places within 0.08 eV.", "search": "At the core the learned potential PET-MAD made 47 relaxations, from unlike sites and from random leaps. DFT relaxed 5 structures: the lowest of those and some sites picked for their strain or bonding. The perfect crystal was searched likewise, with 1 in DFT.", "known_errors": "This kind of calculation narrowly missed its check against measurements. r²SCAN gave 9 of 13 bindings within a factor of 1.5 (median error 18%), while H in Al, N in Fe, O in Ta and Ag in Al were 36 to 70% too weak. Differences between like cases had 13 of 16 signs right, but a median error of 53%, where 50% was allowed. That covers only the hosts Al, Fe, Ni, Cu, Ag, Ta and W. In a test with embedded-atom potentials, this cell bound a vacancy 16% more strongly in Al and 26% more strongly in Cu than a cell over twice as wide. In 5 DFT repeats, a line at least half as long again changed the binding by 0.015 eV (3%) on average. In 11 random cases, a search twice as wide and from another seed changed none by over 0.03 eV (3%). On nine bindings in Al, Cu, Mo and W, eight of them in smaller cells, r²SCAN in VASP differed by 0.012 eV (2%) on average, and by at most 0.035 eV (9%). On 27 in Al, Nb and Ta it differed by 0.029 eV (4%) on average, and most for Fe, whose moments differed too: by 0.12 eV (14%) in Ta, and by 0.23 eV in Nb, where our DFT code found no binding. In 58 tests of r²SCAN, PBEsol and RPBE on small cells, these settings gave forces within 0.5% of those at 600 eV with the default cores.", "binding_energy_eV": {"PBEsol": 0.72, "r²SCAN": 0.69, "RPBE": 0.65}, "agreement": "All find attraction. They span 0.07 eV, or 10% of their mean size.", "by_place": {"about": "PBEsol's binding at each unlike place that it relaxed, on the relaxations' mesh, plus the finer meshes' change of the best place's binding. So the other rows can be 0.1 eV off.", "columns": ["x from the core's middle (Å)", "y", "the clean site's volume (% over the crystal's)", "nearest atoms", "binding (eV)"], "rows": [[-2.7, 1.3, 6.7, "13 Rh at 2.64–3.29 Å", 0.72], [-4.2, 1.3, 7.6, "13 Rh at 2.65–3.17 Å", 0.72], [18.4, -0.3, 0.0, "12 Rh at 2.72–2.75 Å", 0.01, "between the dislocations"], [-4.9, -0.8, -2.3, "11 Rh at 2.58–2.79 Å", -0.07], [-3.7, -3.1, -3.2, "12 Rh at 2.61–2.79 Å", -0.25]]}, "structures_in_PBEsol": {"about": "Of the main states. Atoms are given in Å from the guest, with z along the line, and at the core y normal to {111}. The crystal's nearest neighbours are 2.67 Å apart. A Löwdin charge depends on its basis, and suits only a comparison of the two places.", "clean_core": {"atoms_unlike_the_crystal's_by_common_neighbour_analysis_in_4.63_ang_of_line": {"hcp": 10, "other": 8}}, "at_the_core": {"ang_from_the_core's_middle": 3.0, "side": "away from the extra half-plane (stretched)", "clean_site's_Voronoi_volume_percent_over_the_crystal's": 6.7, "nearest_atoms": "13 Rh at 2.64–3.29 Å", "ang_off_its_site": 0.07, "host_atoms_that_moved_over_0.3_bonds": 0, "Lowdin_charge_e": -0.62, "moment_added_to_the_cell_muB": 0.0, "atoms": ["In 0.00 0.00 0.00", "Rh 0.38 -2.29 -1.25", "Rh -1.44 2.18 0.59", "Rh 1.56 2.13 0.65", "Rh -1.47 0.00 2.29", "Rh -0.91 -2.30 1.17", "Rh 0.03 2.12 -1.75", "Rh 1.57 -0.02 -2.28", "Rh 1.55 -0.03 2.41", "Rh -1.56 0.00 -2.46", "Rh 1.65 -2.24 1.06", "Rh 3.01 -0.02 0.06", "Rh -3.01 0.06 -0.18", "Rh -2.15 -2.22 -1.13", "Rh 0.05 2.09 2.92", "Rh 2.92 -2.23 -1.27", "Rh -2.79 2.21 -1.75", "Rh 2.95 2.11 -1.66"]}, "in_the_perfect_crystal": {"nearest_atoms": "12 Rh at 2.72–2.73 Å", "ang_off_its_site": 0.0, "host_atoms_that_moved_over_0.3_bonds": 0, "Lowdin_charge_e": -0.64, "moment_added_to_the_cell_muB": 0.0, "atoms": ["In 0.00 0.00 0.00", "Rh 1.36 0.00 2.36", "Rh -1.36 0.00 -2.36", "Rh 1.37 0.00 -2.36", "Rh -1.37 0.00 2.36", "Rh 1.36 -2.23 -0.79", "Rh -1.36 2.23 0.78", "Rh 0.00 -2.23 1.57", "Rh 0.00 2.23 -1.57", "Rh -1.36 -2.23 -0.79", "Rh 1.36 2.23 0.78", "Rh -2.73 0.00 0.00", "Rh 2.73 0.00 0.00", "Rh 0.00 -2.18 -3.08", "Rh 0.00 2.18 3.08", "Rh -2.67 -2.18 1.54", "Rh 2.67 2.18 -1.54", "Rh 2.67 -2.18 1.54", "Rh -2.67 2.18 -1.54"]}}, "run_times": ["PBEsol relaxation of the host alone in the dipole's cell, with a search for lower electronic states, in our DFT code (744 atoms): 226 s on one H200.", "a search of a defect's sites and shapes, with the learned potential PET-MAD, 2 runs (288 to 744 atoms): 93 to 186 s each on 16 vCPUs (AMD EPYC, Intel Xeon).", "PBEsol relaxation of the defect in the dipole's cell, with a search for lower electronic states, in our DFT code, 5 runs (744 atoms): 204 to 209 s each on one H200.", "PBEsol single point of the host alone in the dipole's cell, on a finer mesh, in our DFT code (744 atoms): 194 s on one H200.", "PBEsol single point of the defect in the dipole's cell, on a finer mesh, in our DFT code, 2 runs (744 atoms): 198 to 199 s each on one H200.", "r²SCAN single point of the defect in the dipole's cell, with a search for lower electronic states, in our DFT code (744 atoms): 363 s on one H200.", "r²SCAN single point of the host alone in the dipole's cell, with a search for lower electronic states, in our DFT code (744 atoms): 344 s on one H200.", "RPBE single point of the defect in the dipole's cell, with a search for lower electronic states, in our DFT code (744 atoms): 216 s on one H200.", "RPBE single point of the host alone in the dipole's cell, with a search for lower electronic states, in our DFT code (744 atoms): 210 s on one H200.", "PBEsol relaxation of the host alone in the perfect supercell, with a search for lower electronic states, in our DFT code (288 atoms): 783 s on 16 vCPUs (AMD EPYC).", "PBEsol relaxation of the defect in the perfect supercell, with a search for lower electronic states, in our DFT code (288 atoms): 1,318 s on 16 vCPUs (AMD EPYC).", "PBEsol single point of the host alone in the perfect supercell, on a finer mesh, in our DFT code (288 atoms): 35 s on one H200.", "PBEsol single point of the defect in the perfect supercell, on a finer mesh, in our DFT code (288 atoms): 28 s on one H200.", "r²SCAN single point of the defect in the perfect supercell, with a search for lower electronic states, in our DFT code (288 atoms): 2,045 s on 16 vCPUs (Intel Xeon).", "r²SCAN single point of the host alone in the perfect supercell, with a search for lower electronic states, in our DFT code (288 atoms): 1,391 s on 16 vCPUs (AMD EPYC).", "RPBE single point of the defect in the perfect supercell, with a search for lower electronic states, in our DFT code (288 atoms): 1,312 s on 16 vCPUs (Intel Xeon).", "RPBE single point of the host alone in the perfect supercell, with a search for lower electronic states, in our DFT code (288 atoms): 789 s on 16 vCPUs (AMD EPYC)."]}